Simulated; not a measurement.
{"property": "energy of slip along a plane", "host": "Ru", "host_structure": "hcp", "slip": "slip by 1/3[-1 2 -1 0] on (1 0 -1 0)", "series": ["The slip by 1/3[-1 2 -1 0] on (1 0 -1 0) in hcp crystals", "Slip in hcp Ru"], "definition": "It's the generalised stacking-fault energy: the excess over the perfect crystal, for each unit of area, as the crystal above a plane slips on that below. Its highest value is the unstable fault energy, and isn't a dislocation's Peierls barrier. On the straight path the atoms and the cell relax only along the normal. Its second half mirrors its first. On the free path they also relax sideways, at right angles to the vector. No atom relaxes along the vector, and the plane keeps its smallest cell, so a lower route may exist.", "method": "r²SCAN, with plane waves and PAW, in a leaning periodic cell of 18 atoms with no vacuum, and one slip plane in its 21 Å. The learned potential PET-MAD mapped 121 shifts, up to 0.9 Å to either side of the straight path. Its lowest route gave the free path's starts. The plane waves faded out smoothly about a cutoff of 450 eV, with Gaussian smearing of 0.2 eV, and energies are taken to zero width. It was relaxed on 17×11×2 k-points, and its energy is on 32×20×4. The DFT code's search for lower electronic states ran on each final structure, and included magnetic ones. PBEsol, RPBE and LDA repeated the highest points as single points on r²SCAN's structures, at 360, 360 and 360 eV. The structures were scaled by 0.996 for PBEsol, 1.011 for RPBE and 0.990 for LDA, which brings the pure host to that functional's own volume. There is no spin–orbit coupling, and no vibration or temperature. Neighbours are listed out to 3.22 Å, or to 1.22 times the nearest one's distance if that is more.", "known_errors": "The energy of slip hasn't been checked against measurements. Cells half as long again moved six curves' tops by 0.3% on average. A search on a wider grid, with about four times the points, found no lower unbroken path for any of 20 curves drawn at random.", "geometry_r2SCAN": {"vector_in_the_printed_cells_ang": [-2.704, 0.0, 0.0], "its_length_ang": 2.704, "gap_between_the_atomic_planes_ang": 1.561}, "straight_path": {"highest_energy_mJ_per_m2": {"r2SCAN": 1213, "PBEsol": 1260, "RPBE": 1096, "LDA": 1304}, "agreement": "The methods agree on the sign. They span 208, or 17% of their mean size.", "its_share_of_the_vector": 0.4, "steepest_slope_r2SCAN_GPa": 18.41, "curve_r2SCAN": {"share_of_the_vector": [0.1, 0.2, 0.3, 0.4, 0.5], "energy_mJ_per_m2": [243, 721, 1093, 1213, 1201], "restoring_stress_GPa": [15.78, 16.94, 9.06, 0.63, 0.0], "expansion_along_the_normal_ang": [0.02, 0.09, 0.16, 0.2, 0.21], "shortest_distance_across_the_plane_ang": ["Ru–Ru 2.62", "Ru–Ru 2.60", "Ru–Ru 2.59", "Ru–Ru 2.57", "Ru–Ru 2.56"]}, "at_the_highest_point_r2SCAN": {"on_the_coarser_mesh_mJ_per_m2": 1211, "nearest_inequivalent_atoms": [{"element": "Ru", "height_ang": -3.99, "neighbours_ang": "2 Ru at 2.639, 6 Ru at 2.647, 2 Ru at 2.704, 2 Ru at 2.719", "bader_charge_e": 0.0}, {"element": "Ru", "height_ang": -3.2, "neighbours_ang": "2 Ru at 2.589, 4 Ru at 2.647, 2 Ru at 2.704, 4 Ru at 2.725", "bader_charge_e": 0.01}, {"element": "Ru", "height_ang": -1.73, "neighbours_ang": "1 Ru at 2.570, 2 Ru at 2.589, 2 Ru at 2.639, 4 Ru at 2.678, 2 Ru at 2.704", "bader_charge_e": 0.0}, {"element": "Ru", "height_ang": -0.83, "neighbours_ang": "1 Ru at 2.570, 4 Ru at 2.678, 2 Ru at 2.704, 2 Ru at 2.724, 2 Ru at 2.911, 2 Ru at 3.152", "bader_charge_e": 0.0}], "cell_ang": [[2.704, 0.0, 0.0], [0.0, 4.263, 0.0], [0.27, 0.0, 21.272]], "atoms_ang": ["Ru 2.704 3.197 0.715", "Ru 1.352 1.066 1.496", "Ru 1.352 3.197 3.048", "Ru 2.704 1.066 3.835", "Ru 2.704 3.197 5.407", "Ru 1.352 1.066 6.203", "Ru 1.352 3.197 7.673", "Ru 2.704 1.066 8.567", "Ru 1.623 3.197 10.229", "Ru 0.270 1.066 11.123", "Ru 0.270 3.197 12.593", "Ru 1.623 1.066 13.389", "Ru 1.623 3.197 14.960", "Ru 0.270 1.066 15.748", "Ru 0.270 3.197 17.299", "Ru 1.623 1.066 18.081", "Ru 1.623 3.197 19.644", "Ru 0.270 1.066 20.424"]}}, "free_path": {"highest_energy_mJ_per_m2": {"r2SCAN": 1177, "PBEsol": 1235, "RPBE": 1068, "LDA": 1272}, "agreement": "The methods agree on the sign. They span 204, or 17% of their mean size.", "its_share_of_the_vector": 0.64, "curve_r2SCAN": {"share_of_the_vector": [0.1, 0.2, 0.3, 0.4, 0.5, 0.6, 0.64, 0.7, 0.8, 0.9], "energy_mJ_per_m2": [243, 721, 1093, 1128, 1032, 1128, 1177, 1093, 721, 243], "restoring_stress_GPa": [15.78, 16.95, 9.09, -5.28, 0.0, 5.28, 2.13, -9.09, -16.95, -15.78], "expansion_along_the_normal_ang": [0.02, 0.09, 0.16, 0.18, 0.18, 0.18, 0.18, 0.16, 0.09, 0.02], "move_to_the_side_ang": [0.0, 0.0, -0.01, 0.51, 0.6, 0.51, 0.38, -0.01, 0.0, 0.0], "shortest_distance_across_the_plane_ang": ["Ru–Ru 2.62", "Ru–Ru 2.60", "Ru–Ru 2.59", "Ru–Ru 2.58", "Ru–Ru 2.61", "Ru–Ru 2.58", "Ru–Ru 2.61", "Ru–Ru 2.59", "Ru–Ru 2.60", "Ru–Ru 2.62"]}, "at_the_highest_point_r2SCAN": {"on_the_coarser_mesh_mJ_per_m2": 1176, "nearest_inequivalent_atoms": [{"element": "Ru", "height_ang": -3.98, "neighbours_ang": "4 Ru at 2.643, 3 Ru at 2.650, 1 Ru at 2.654, 2 Ru at 2.704, 2 Ru at 2.722", "bader_charge_e": 0.0}, {"element": "Ru", "height_ang": -3.2, "neighbours_ang": "2 Ru at 2.604, 4 Ru at 2.643, 4 Ru at 2.704, 2 Ru at 2.721", "bader_charge_e": 0.01}, {"element": "Ru", "height_ang": -1.7, "neighbours_ang": "2 Ru at 2.604, 1 Ru at 2.611, 4 Ru at 2.651, 2 Ru at 2.671, 2 Ru at 2.704", "bader_charge_e": 0.0}, {"element": "Ru", "height_ang": -0.85, "neighbours_ang": "1 Ru at 2.611, 1 Ru at 2.621, 2 Ru at 2.653, 2 Ru at 2.671, 4 Ru at 2.704, 1 Ru at 2.986, 1 Ru at 3.204", "bader_charge_e": 0.0}, {"element": "Ru", "height_ang": 0.85, "neighbours_ang": "1 Ru at 2.611, 1 Ru at 2.621, 2 Ru at 2.653, 2 Ru at 2.670, 4 Ru at 2.704, 1 Ru at 2.986, 1 Ru at 3.204", "bader_charge_e": 0.0}], "cell_ang": [[2.704, 0.0, 0.0], [0.0, 4.263, 0.0], [-0.379, -0.379, 21.254]], "atoms_ang": ["Ru 0.000 3.239 0.705", "Ru 1.352 1.107 1.487", "Ru 1.352 3.239 3.039", "Ru 0.000 1.108 3.823", "Ru 0.000 3.237 5.401", "Ru 1.352 1.107 6.183", "Ru 1.352 3.238 7.680", "Ru 0.000 1.117 8.525", "Ru 0.974 2.850 10.233", "Ru 2.326 0.730 11.078", "Ru 2.326 2.860 12.575", "Ru 0.974 0.730 13.356", "Ru 0.974 2.859 14.935", "Ru 2.326 0.729 15.719", "Ru 2.326 2.860 17.271", "Ru 0.974 0.728 18.053", "Ru 0.974 2.860 19.617", "Ru 2.326 0.729 20.395"]}}, "perfect_crystal_r2SCAN": {"space_group": "P6_3/mmc (194)", "unstrained_cell_to_which_the_indices_refer": {"a_ang": 2.704, "b_ang": 2.704, "c_ang": 4.263, "alpha": 90.0, "beta": 90.0, "gamma": 120.0}, "bulk_modulus_at_fixed_shape_and_sites_GPa": 338, "atoms": [{"element": "Ru", "neighbours_ang": "6 Ru at 2.642, 6 Ru at 2.704", "bader_charge_e": 0.0}]}, "run_times": ["r²SCAN relaxation of the perfect crystal, in the DFT code (2 atoms): 19 s on 8 vCPUs (AMD EPYC).", "a search of paths of slip on the learned potential PET-MAD (12 atoms): 28 s on 16 vCPUs (Intel Xeon).", "r²SCAN single points of the perfect crystal, in the DFT code (18 atoms): 277 s on 8 vCPUs (AMD EPYC).", "r²SCAN relaxations and single points along a slip, in the DFT code (18 atoms): 1,127 s on 16 vCPUs (AMD EPYC).", "r²SCAN relaxations and single points along a slip, in the DFT code, in which at least one calculation stopped for want of memory, 3 runs (18 atoms): 539 to 4,520 s each on 16 vCPUs (AMD EPYC).", "PBEsol search for the perfect crystal's volume, in the DFT code (2 atoms): 7 s on 8 vCPUs (AMD EPYC).", "PBEsol single points on r²SCAN's structures, in the DFT code (18 atoms): 231 s on 32 vCPUs (AMD EPYC).", "RPBE search for the perfect crystal's volume, in the DFT code (2 atoms): 9 s on 8 vCPUs (AMD EPYC).", "RPBE single points on r²SCAN's structures, in the DFT code (18 atoms): 272 s on 32 vCPUs (AMD EPYC).", "LDA search for the perfect crystal's volume, in the DFT code (2 atoms): 7 s on 8 vCPUs (AMD EPYC).", "LDA single points on r²SCAN's structures, in the DFT code (18 atoms): 282 s on 32 vCPUs (AMD EPYC)."]}